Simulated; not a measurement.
{"formula": "LiRa2AtO6", "space_group": "Fm-3m", "property": "Bader charges", "method": {"name": "r²SCAN, with Bader's analysis of the density", "program": "our DFT code", "known_error": "In our tests on over 100 crystals, our DFT code's and VASP's mean charges of an element differed by 0.01 e in the median, and by about 0.3 e at most, in perchlorates, where our DFT code's match a calculation with all the electrons."}, "notes": ["A Bader charge is not an oxidation state: in a salt it's usually smaller, and in an alloy it also counts how the atoms share the space.", "Our own script averages the atoms' charges, and gives any maximum of the density on a bond between two like atoms of a non-metal or metalloid to those atoms.", "The values leave out spin–orbit coupling.", "The remaining notes are on the crystal's structure and ground state.", "Nearly all the compounds of At and Ra from which the hull is built are copies of like elements' compounds, so a missing competing phase is likelier than usual.", "Spin–orbit coupling, left out unless a result names it, is strong in At. In our r²SCAN tests it raised four astatides' formation energies by 0.2 eV per At atom, lowered KAtF₄'s by as much, and narrowed the astatides' gaps by up to 0.9 eV.", "The gap in r²SCAN is typically 20 to 30% too narrow, by our tests."], "values": {"mean_charges_e": {"Li": 0.93, "Ra": 1.65, "At": 3.24, "O": -1.24}, "mean_basin_volumes_Å3": {"Li": 3.5, "Ra": 25.5, "At": 10.9, "O": 14.7}}, "structure": {"cell": {"a": 8.505}, "sites": [["Li", "4a", 0, 0, 0], ["Ra", "8c", 0.25, 0.25, 0.25], ["At", "4b", 0.5, 0.5, 0.5], ["O", "24e", 0.2647, 0, 0]], "relaxed_in": "r²SCAN", "starting_structure": "a guess, made by putting other elements into another crystal's structure, with its cell estimated from like compounds, by learned potentials and a fit to DFT's volumes"}, "ground_state": {"method": "r²SCAN", "program": "our DFT code", "energy_above_hull_meV_per_atom": 0, "magnetic_order": "none"}, "run_times": {"this_property": ["Our DFT code, r²SCAN single point with Bader charges (10 atoms, 6×6×6 k-mesh): 14 s on 4 vCPUs (Intel Xeon)."]}}